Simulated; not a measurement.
{"material": "amorphous Si₉₁Ti₉ oxynitride with 18% N", "family": "silicate, aluminate and oxynitride glasses", "design": {"Al": 0, "Mg": 0, "Sr": 0, "La": 0, "Y": 0, "Sc": 0, "Ta": 0, "Ti": 9, "nitrogen": 18}, "nominal_atomic_percent": {"Si": 32.1, "Ti": 3.17, "O": 53.07, "N": 11.65}, "method": "One small cell of this glass, which a learned potential quenched from the melt. r²SCAN in the DFT code relaxed the atoms without spin, in a cell whose volume the potential had set, and HSE06 was run on the result. A gap lies between a cell's highest filled and lowest empty levels at Γ, so tail and defect states count. The formation energy is from the elements' crystals and O₂ and N₂ molecules, with no correction. The quench is many orders of magnitude faster than any real melt's, and the glass has no hydrogen or pores, so a deposited film may be denser or lighter. This composition may crystallise, unmix or lose nitrogen when it is really melted.", "check_against_measurements": "None of these values has been checked against measurements.", "atoms_in_the_cell": {"N": 10, "O": 43, "Si": 26, "Ti": 3}, "shows_crystalline_order": false, "formation_energy_ev_per_atom": -2.512, "r2scan_gap_ev": 2.868, "hse06_gap_ev": 4.002, "relaxation": {"converged": true, "steps": 8, "energy_change_ev": -0.115, "largest_force_left_ev_per_angstrom": 0.013}, "structure_from_the_learned_potential": {"cubic_cell_side_angstrom": 10.478, "positions_angstrom": {"N": [[6.644, 9.952, 6.392], [1.098, 0.299, 5.283], [4.818, 10.358, 1.163], [8.454, 6.618, 6.223], [6.019, 10.284, 8.872], [9.899, 2.069, 6.846], [0.344, 4.379, 1.836], [10.137, 4.523, 7.011], [1.93, 9.911, 0.256], [6.505, 7.592, 8.085]], "O": [[3.926, 6.8, 3.908], [2.219, 8.537, 4.498], [2.644, 6.211, 8.797], [4.995, 4.408, 4.23], [0.383, 10.153, 2.777], [2.122, 8.573, 8.041], [0.477, 1.661, 1.049], [0.883, 0.273, 8.145], [3.457, 0.051, 3.562], [6.273, 5.156, 7.501], [9.982, 9.62, 0.382], [4.903, 2.054, 2.929], [0.243, 6.936, 7.852], [3.564, 10.369, 9.076], [8.462, 5.81, 8.765], [8.761, 0.156, 4.543], [6.357, 6.313, 3.03], [9.893, 3.692, 4.366], [5.62, 4.213, 1.691], [9.419, 6.254, 3.649], [3.849, 8.026, 0.026], [6.612, 1.705, 0.343], [5.209, 2.121, 7.009], [10.137, 8.462, 4.805], [8.561, 9.202, 8.537], [2.292, 6.58, 6.15], [2.572, 5.9, 0.927], [3.042, 3.906, 2.506], [7.455, 9.698, 0.469], [7.751, 3.418, 5.852], [8.849, 3.2, 0.453], [8.103, 4.386, 2.563], [1.631, 5.996, 3.512], [6.166, 10.389, 3.684], [5.783, 6.663, 5.551], [7.281, 6.056, 0.626], [7.354, 3.099, 8.735], [4.925, 5.733, 9.911], [3.602, 10.24, 6.208], [0.512, 3.418, 9.5], [7.639, 8.314, 4.326], [1.777, 2.5, 7.262], [8.82, 1.062, 9.535]], "Si": [[8.729, 9.978, 9.954], [7.893, 2.3, 10.02], [3.612, 9.627, 0.203], [1.926, 5.062, 2.175], [6.809, 6.562, 6.762], [2.651, 10.044, 4.894], [4.863, 0.444, 2.853], [9.592, 4.71, 3.108], [6.877, 5.227, 1.937], [9.458, 6.0, 7.51], [0.853, 1.165, 6.753], [1.836, 7.039, 7.663], [7.02, 9.213, 7.932], [10.469, 3.168, 0.591], [7.288, 9.856, 4.765], [3.501, 6.451, 10.174], [10.286, 10.029, 4.323], [1.968, 9.9, 8.939], [0.608, 0.028, 1.194], [8.918, 7.375, 4.723], [9.388, 3.401, 5.893], [5.288, 6.029, 4.18], [6.164, 0.15, 0.084], [4.613, 3.617, 2.823], [2.456, 6.959, 4.554], [0.41, 3.246, 7.869]], "Ti": [[5.027, 0.327, 7.272], [6.676, 6.137, 9.38], [6.521, 3.354, 7.172]]}}, "structure_relaxed_by_dft": {"cubic_cell_side_angstrom": 10.478, "positions_angstrom": {"N": [[6.655, 9.918, 6.421], [1.099, 0.306, 5.265], [4.84, 10.351, 1.171], [8.436, 6.614, 6.219], [6.066, 10.266, 8.916], [9.907, 2.062, 6.85], [0.35, 4.377, 1.846], [10.114, 4.507, 7.018], [1.971, 9.976, 0.246], [6.478, 7.581, 8.091]], "O": [[3.925, 6.799, 3.886], [2.231, 8.547, 4.48], [2.588, 6.206, 8.797], [5.008, 4.416, 4.221], [0.362, 10.155, 2.77], [2.123, 8.581, 8.035], [0.465, 1.664, 1.044], [0.936, 0.315, 8.132], [3.431, 0.068, 3.53], [6.267, 5.144, 7.483], [10.021, 9.609, 0.368], [4.905, 2.063, 2.915], [0.225, 6.954, 7.805], [3.607, 10.344, 9.038], [8.467, 5.822, 8.766], [8.748, 0.153, 4.543], [6.366, 6.329, 3.032], [9.853, 3.694, 4.373], [5.612, 4.24, 1.689], [9.41, 6.249, 3.664], [3.824, 8.031, 10.472], [6.618, 1.701, 0.362], [5.224, 2.065, 7.067], [10.126, 8.462, 4.809], [8.565, 9.159, 8.577], [2.287, 6.593, 6.139], [2.576, 5.899, 0.925], [3.046, 3.921, 2.513], [7.488, 9.703, 0.522], [7.728, 3.366, 5.879], [8.854, 3.21, 0.44], [8.096, 4.403, 2.549], [1.625, 6.002, 3.514], [6.137, 10.403, 3.724], [5.756, 6.684, 5.556], [7.264, 6.074, 0.603], [7.366, 3.086, 8.75], [4.898, 5.743, 9.878], [3.623, 10.27, 6.159], [0.53, 3.406, 9.5], [7.63, 8.32, 4.336], [1.792, 2.514, 7.244], [8.814, 1.039, 9.564]], "Si": [[8.742, 9.95, 9.978], [7.9, 2.274, 10.037], [3.643, 9.632, 0.183], [1.932, 5.074, 2.177], [6.787, 6.566, 6.756], [2.653, 10.053, 4.881], [4.856, 0.453, 2.856], [9.583, 4.709, 3.11], [6.868, 5.255, 1.925], [9.449, 5.994, 7.502], [0.868, 1.185, 6.729], [1.821, 7.05, 7.65], [7.033, 9.198, 7.966], [10.47, 3.17, 0.585], [7.271, 9.854, 4.784], [3.481, 6.449, 10.149], [10.276, 10.028, 4.32], [1.994, 9.916, 8.927], [0.618, 0.033, 1.189], [8.905, 7.376, 4.722], [9.37, 3.384, 5.902], [5.288, 6.035, 4.18], [6.198, 0.136, 0.112], [4.618, 3.63, 2.82], [2.463, 6.963, 4.549], [0.414, 3.236, 7.868]], "Ti": [[5.015, 0.298, 7.315], [6.677, 6.102, 9.354], [6.526, 3.332, 7.203]]}}, "run_times": ["a learned potential's quench at 7 K/ps in LAMMPS, 4 melts to a run, 4 runs (397 to 405 atoms): 3,487 to 3,908 s each on 4 vCPUs (AMD EPYC).", "a learned potential's quench of 6 small cells in LAMMPS (82 atoms): 182 s on 4 vCPUs (Intel Xeon).", "r²SCAN relaxation, 6 runs (77 to 82 atoms): 18 to 75 s each on 16 vCPUs (AMD EPYC, Intel Xeon).", "r²SCAN single point, 6 runs (77 to 82 atoms): 5 to 18 s each on 16 vCPUs (AMD EPYC, Intel Xeon).", "HSE06 single point, 6 runs (77 to 82 atoms): 13 to 32 s each on 16 vCPUs (AMD EPYC, Intel Xeon)."]}